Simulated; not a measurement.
{"material": "Fm-3m CrN(100) on F-43m SiGe(110)", "family": "junctions of semiconductors and insulators", "design": {"substrate": "SiGe", "film": "CrN", "fit": 1}, "method": "One abrupt interface between two stoichiometric slabs in vacuum, at 0 K, with the film strained to the substrate. Indices are on the axes of each space group's standard setting. Each crystal was relaxed beforehand in r²SCAN+rVV10 in VASP. The learned potential PET-MAD ranked its faces and endings, and with D3 chose the arrangement, and but for magnetic metals and some other magnets set the film's thinning and inner displacements and each slab's far face, which DFT holds as they are. r²SCAN+rVV10 in our DFT code (PAW, 480 eV, dipole correction) relaxed up to 6 Å on each side of the interface, and the same atoms of each slab alone, for up to three pairs of endings. The values are those of the pair with the highest work of separation less the cost of its two cuts, which is the potential's less what the bare slabs gain in DFT. Band edges are those of the unstrained bulk crystals in HSE06, plus any spin–orbit shift from r²SCAN in VASP, lined up by the atoms' potentials in each slab's middle, and followed to the interface along any field there.", "check_against_measurements": {"summary": "The valence offsets were compared with published measurements on 103 pairs, whatever face was measured, and the conduction offsets on 40, many of them derived from measured gaps. They were 0.91 and 0.93 eV off (root mean square). Half of the valence offsets were within 0.38 eV, but 19 missed by over 1 eV, and the worst by 3.9 eV. Sorted afterwards, those with a face that is said to be made neutral by a partly filled plane, or with a warning of a field, did no better than predicting no change, and those with a gap of over 6 eV were about 1.2 eV off. The work and the dipole are unchecked. About a fifth of the library was added after this comparison: most of its magnets, ordered alloys and semimetals, every crystal of over 24 atoms, and those with Pr, Nd or a noble gas.", "properties": {"valence offset": {"bar": "missed, with a mean error in a change of 0.92 eV, against a bar of 0.35 and 1.76 for predicting no change", "least_change_taken_as_resolved": "0.95 eV"}, "conduction offset": {"bar": "missed, with a mean error in a change of 0.70 eV, against a bar of 0.35 and 1.42 for predicting no change", "least_change_taken_as_resolved": "0.95 eV"}}}, "known_limit": "Our DFT code often warns that a k-mesh, which is shifted off Γ, lacks the crystal's symmetry. For 107 bulk crystals with that warning, the HSE06 gaps were within 0.1 eV of VASP's. Its effect on the slabs is untested.", "warnings": ["Real CrN has another antiferromagnetic order than this one.", "HSE06 can miss a magnet's gap by over 1 eV. It makes those of iron(III)'s and chromium(III)'s oxides too wide, and those of manganese(II)'s compounds too narrow.", "Nothing tests how far the two crystals would react in time, or whether this interface could be grown. Other faces, endings or oxygen contents can give very different values."], "caution": "Some of these results are doubtful; see the notes after them.", "substrate": {"formula": "SiGe", "space_group": "F-43m", "lattice_lengths_A": [5.53, 5.53, 5.53], "face": "(110)", "cells_in_the_ending": 1, "outer_planes_before_relaxing": "SiGe, SiGe at 2.0 Å", "on_the_relaxed_bare_face": "each element's outermost atom lies at a depth of 0.0 Å for Ge and 0.8 Å for Si", "hse06_gap_eV": 1.01, "r2scan_rvv10_gap_without_spin_orbit_coupling_eV": 0.72, "spin_orbit_coupling_included": true, "bare_ionisation_energy_eV": 5.11, "bare_electron_affinity_eV": 4.1}, "film": {"formula": "CrN", "space_group": "Fm-3m", "lattice_lengths_A": [4.15, 4.15, 4.15], "face": "(100)", "cells_in_the_ending": 1, "outer_planes_before_relaxing": "Cr₂N₂, Cr₂N₂ at 2.1 Å", "on_the_relaxed_bare_face": "each element's outermost atom lies at a depth of 0.0 Å for N and 0.1 Å for Cr", "space_group_note": "The group is that without the spins. The cell was relaxed in a magnetic order of lower symmetry.", "note": "The lattice lengths are the unstrained crystal's, and the bare levels the strained film's.", "hse06_gap_eV": 1.62, "r2scan_rvv10_gap_without_spin_orbit_coupling_eV": 0.29, "spin_orbit_coupling_included": false, "bare_ionisation_energy_eV": 4.81, "bare_electron_affinity_eV": 3.19}, "fit": "4 cells of CrN(100) on 3 of SiGe(110), with [01-1] along [001], in 64.9 Å² and 254 atoms; the film is strained by −1.8% and −4.1% in the plane and +3.2% along its normal", "values": {"valence_offset_eV": -0.79, "conduction_offset_eV": -0.18, "work_of_separation_J_per_m2": 1.29, "shortest_distance_across_A": 2.49, "interface_dipole_eV": -1.09, "alignment": "staggered (type II), with the lower conduction edge in CrN and the higher valence edge in SiGe"}, "standard_errors": {}, "definitions": {"valence_offset_eV": "The film's valence edge less the substrate's.", "conduction_offset_eV": "The film's conduction edge less the substrate's.", "work_of_separation_J_per_m2": "The energy to part the interface into two relaxed slabs, with the film still strained.", "shortest_distance_across_A": "The shortest distance between an atom of the substrate and one of the film.", "interface_dipole_eV": "How far joining raises the film's levels against the substrate's, from where a common vacuum level puts them."}, "search": ["the learned potential PET-MAD, with D3's dispersion, relaxed 32 placings, and has a work of separation of 0.50 J/m² for this one", "SiGe ends, before relaxing and in one cell of its face, in SiGe, SiGe at 2.0 Å", "CrN ends, before relaxing and in one cell of its face, in Cr₂N₂, Cr₂N₂ at 2.1 Å", "the far face of SiGe, away from the interface, is capped with hydrogen, which the count of atoms includes", "the potential has no spin, and was given Al in place of Cr", "in the search, magnetic CrN kept its bulk's structure throughout"], "other_endings": [], "bonding": "shortest distance across 2.49 Å (Cr–Si, the film's atom first); contacts within 1.17 times their covalent radii and 0.7 Å of both atoms' shortest: Cr–Si 3.1 per nm² at 2.49–2.50 Å, Cr–Ge 3.1 per nm² at 2.53–2.55 Å", "magnetism": ["bulk CrN is antiferromagnetic, with 2.8 µB on Cr, which came lowest from 3 collinear starts in VASP's r²SCAN before it was relaxed, by 23 meV for each magnetic atom; longer and non-collinear orders weren't tried, and the real crystal's may differ", "in our DFT code's spheres, which differ from VASP's, its magnetic atoms nearest the interface have 2.2 to 2.3 µB on Cr, against 2.2 µB on Cr at the bare face; inside the slab they have 2.3 µB on Cr", "CrN's cells are counted as magnetic ones, and its slab's moments needn't cancel", "with spins started as in the bulk, the joined cell has 0.4 µB, and its parts 0.0"], "moments_of_the_structures_atoms_bohr_magnetons": [-0.0, 0.0, 0.0, -0.0, -0.0, 0.0, 0.0, -0.0, -0.0, 0.0, 0.0, -0.0, -0.0, 0.0, 0.0, 0.0, -0.0, 0.0, 0.0, -0.0, 0.0, 0.01, 0.02, -0.03, -0.0, 0.0, 0.0, 0.0, 0.0, -0.0, 0.0, 0.0, 0.0, 0.0, 0.0, 0.0, 0.0, 0.0, 0.0, 0.0, 0.0, 0.0, 0.0, 0.0, 0.0, 0.01, -0.0, 0.01, 0.03, 0.07, 0.0, 0.0, -0.0, 0.0, 0.0, -0.0, -0.0, 0.0, 0.0, -0.0, -0.0, 0.0, 0.0, -0.0, -0.0, 0.0, 0.0, -0.0, -0.0, 0.0, 0.0, -0.0, 0.0, 0.01, 0.03, -0.03, -0.0, 0.0, 2.32, -0.01, -2.32, 0.01, 2.27, 0.04, -2.27, -0.04, 2.29, -0.0, -2.29, 0.0, 2.29, -0.0, -2.29, 0.0, 2.29, 0.0, -2.29, -0.0, 2.29, 0.0, -2.29, -0.0, 2.28, 0.0, -2.28, -0.0, 2.27, 0.01, -2.26, -0.01, 2.24, 0.01, -2.25, -0.01, 2.21, -0.01, -2.22, -0.02, 2.28, 0.05, -2.18, 0.03, 2.32, -0.01, -2.32, 0.01, 2.27, 0.04, -2.27, -0.04, 2.29, -0.0, -2.29, 0.0, 2.29, -0.0, -2.29, 0.0, 2.29, 0.0, -2.29, -0.0, 2.29, 0.0, -2.29, -0.0, 2.28, 0.0, -2.28, -0.0, 2.27, 0.01, -2.27, -0.01, 2.26, 0.01, -2.24, -0.01, 2.15, 0.01, -2.2, 0.02, 2.27, 0.02, -2.17, -0.04, 2.32, -0.01, -2.32, 0.01, 2.27, 0.04, -2.27, -0.04, 2.29, -0.0, -2.29, 0.0, 2.29, -0.0, -2.29, 0.0, 2.29, 0.0, -2.29, -0.0, 2.28, 0.0, -2.28, -0.0, 2.28, 0.0, -2.28, -0.0, 2.27, 0.01, -2.27, -0.01, 2.26, 0.01, -2.24, -0.01, 2.19, 0.01, -2.2, 0.02, 2.17, -0.01, -2.25, -0.06, 2.32, -0.01, -2.32, 0.01, 2.27, 0.04, -2.27, -0.04, 2.29, -0.0, -2.29, 0.0, 2.29, -0.0, -2.29, 0.0, 2.29, 0.0, -2.29, -0.0, 2.29, 0.0, -2.28, -0.0, 2.29, 0.0, -2.28, -0.01, 2.27, 0.01, -2.26, -0.01, 2.24, 0.01, -2.25, -0.01, 2.15, -0.0, -2.2, -0.02, 2.15, 0.01, -2.25, -0.04], "structure": {"cell_A": [[0.0, 5.53, 0.0], [-11.732, 0.0, 0.0], [0.0, 0.0, 60.48]], "symbols": "Ge Si Ge Si Ge Si Ge Si Ge Si Ge Si Ge Si Ge Si Ge Si Ge Si Ge Si Ge Si H H Ge Si Ge Si Ge Si Ge Si Ge Si Ge Si Ge Si Ge Si Ge Si Ge Si Ge Si Ge Si H H Ge Si Ge Si Ge Si Ge Si Ge Si Ge Si Ge Si Ge Si Ge Si Ge Si Ge Si Ge Si H H Cr N Cr N Cr N Cr N Cr N Cr N Cr N Cr N Cr N Cr N Cr N Cr N Cr N Cr N Cr N Cr N Cr N Cr N Cr N Cr N Cr N Cr N Cr N Cr N Cr N Cr N Cr N Cr N Cr N Cr N Cr N Cr N Cr N Cr N Cr N Cr N Cr N Cr N Cr N Cr N Cr N Cr N Cr N Cr N Cr N Cr N Cr N Cr N Cr N Cr N Cr N Cr N Cr N Cr N Cr N Cr N Cr N Cr N Cr N Cr N Cr N Cr N Cr N Cr N Cr N Cr N Cr N Cr N Cr N Cr N Cr N Cr N Cr N Cr N Cr N Cr N Cr N Cr N Cr N Cr N Cr N Cr N Cr N Cr N Cr N Cr N Cr N Cr N", "substrate_atoms": 78, "positions_from_the_learned_potential_A": [[-5.86, 2.75, 7.89], [-3.9, 1.4, 7.87], [-7.81, 0.0, 9.81], [-5.86, 4.15, 9.8], [-5.86, 2.77, 11.76], [-7.82, 1.38, 11.76], [-7.82, 0.0, 13.71], [-5.87, 4.15, 13.71], [-5.87, 2.77, 15.67], [-7.82, 1.38, 15.67], [-7.82, 5.53, 17.62], [-5.87, 4.15, 17.62], [-5.87, 2.77, 19.58], [-7.82, 1.38, 19.58], [-7.82, 0.0, 21.53], [-5.87, 4.15, 21.53], [-5.87, 2.77, 23.49], [-7.82, 1.38, 23.49], [-7.84, 0.02, 25.46], [-5.88, 4.15, 25.45], [-5.85, 2.72, 27.4], [-7.87, 1.43, 27.42], [-7.94, 5.27, 29.1], [-5.79, 4.41, 29.05], [-5.86, 3.64, 6.63], [-3.9, 0.52, 6.66], [-1.95, 2.75, 7.89], [-11.72, 1.4, 7.87], [-3.9, 0.0, 9.81], [-1.95, 4.15, 9.8], [-1.95, 2.77, 11.76], [-3.91, 1.38, 11.76], [-3.91, 0.0, 13.71], [-1.96, 4.15, 13.71], [-1.96, 2.77, 15.67], [-3.91, 1.38, 15.67], [-3.91, 5.53, 17.62], [-1.96, 4.15, 17.62], [-1.96, 2.77, 19.58], [-3.91, 1.38, 19.58], [-3.91, 0.0, 21.53], [-1.96, 4.15, 21.53], [-1.96, 2.77, 23.49], [-3.91, 1.38, 23.49], [-3.91, 5.53, 25.45], [-1.96, 4.14, 25.44], [-1.96, 2.74, 27.38], [-3.9, 1.33, 27.46], [-3.89, 0.22, 29.63], [-1.96, 4.52, 28.97], [-1.95, 3.64, 6.63], [-11.72, 0.52, 6.66], [-9.77, 2.75, 7.89], [-7.81, 1.4, 7.87], [-11.72, 0.0, 9.81], [-9.77, 4.15, 9.8], [-9.77, 2.77, 11.76], [-11.73, 1.38, 11.76], [0.0, 0.0, 13.71], [-9.78, 4.15, 13.71], [-9.78, 2.77, 15.67], [0.0, 1.38, 15.67], [0.0, 5.53, 17.62], [-9.78, 4.15, 17.62], [-9.78, 2.77, 19.58], [0.0, 1.38, 19.58], [0.0, 0.0, 21.53], [-9.78, 4.15, 21.53], [-9.78, 2.77, 23.49], [0.0, 1.38, 23.49], [-0.01, 0.02, 25.45], [-9.79, 4.15, 25.46], [-9.83, 2.81, 27.46], [-0.03, 1.33, 27.47], [-11.7, 0.09, 29.55], [-9.86, 3.96, 29.6], [-9.77, 3.64, 6.63], [-7.81, 0.52, 6.66], [-3.76, 1.7, 53.85], [-2.3, 0.31, 53.85], [-3.76, 4.46, 53.85], [-2.3, 3.08, 53.85], [-2.3, 0.21, 51.71], [-3.76, 4.36, 51.71], [-2.3, 2.98, 51.71], [-3.76, 1.6, 51.71], [-3.76, 4.26, 49.57], [-2.3, 2.88, 49.57], [-3.76, 1.49, 49.57], [-2.3, 0.11, 49.57], [-2.3, 2.78, 47.43], [-3.76, 1.39, 47.43], [-2.3, 0.01, 47.43], [-3.76, 4.16, 47.43], [-3.76, 1.29, 45.29], [-2.3, 5.44, 45.29], [-3.76, 4.06, 45.29], [-2.3, 2.68, 45.29], [-2.3, 5.34, 43.15], [-3.76, 3.96, 43.15], [-2.3, 2.58, 43.15], [-3.76, 1.19, 43.15], [-3.76, 3.86, 41.01], [-2.3, 2.48, 41.01], [-3.76, 1.09, 41.01], [-2.3, 5.24, 41.01], [-2.3, 2.38, 38.88], [-3.76, 0.99, 38.88], [-2.3, 5.14, 38.88], [-3.76, 3.76, 38.88], [-3.76, 0.89, 36.74], [-2.3, 5.04, 36.74], [-3.76, 3.66, 36.74], [-2.3, 2.28, 36.74], [-2.3, 4.94, 34.6], [-3.76, 3.56, 34.6], [-2.3, 2.18, 34.6], [-3.76, 0.79, 34.6], [-0.83, 3.46, 32.46], [-2.3, 2.08, 32.46], [-0.83, 0.69, 32.46], [-2.3, 4.84, 32.46], [-6.69, 1.7, 53.85], [-5.23, 0.31, 53.85], [-6.69, 4.46, 53.85], [-5.23, 3.08, 53.85], [-5.23, 0.21, 51.71], [-6.69, 4.36, 51.71], [-5.23, 2.98, 51.71], [-6.69, 1.6, 51.71], [-6.69, 4.26, 49.57], [-5.23, 2.88, 49.57], [-6.69, 1.49, 49.57], [-5.23, 0.11, 49.57], [-5.23, 2.78, 47.43], [-6.69, 1.39, 47.43], [-5.23, 0.01, 47.43], [-6.69, 4.16, 47.43], [-6.69, 1.29, 45.29], [-5.23, 5.44, 45.29], [-6.69, 4.06, 45.29], [-5.23, 2.68, 45.29], [-5.23, 5.34, 43.15], [-6.69, 3.96, 43.15], [-5.23, 2.58, 43.15], [-6.69, 1.19, 43.15], [-6.69, 3.86, 41.01], [-5.23, 2.48, 41.01], [-6.69, 1.09, 41.01], [-5.23, 5.24, 41.01], [-5.23, 2.38, 38.88], [-6.69, 0.99, 38.88], [-5.23, 5.14, 38.88], [-6.69, 3.76, 38.88], [-6.69, 0.89, 36.74], [-5.23, 5.04, 36.74], [-6.69, 3.66, 36.74], [-5.23, 2.28, 36.74], [-5.23, 4.94, 34.6], [-6.69, 3.56, 34.6], [-5.23, 2.18, 34.6], [-6.69, 0.79, 34.6], [-3.76, 3.46, 32.46], [-5.23, 2.08, 32.46], [-3.76, 0.69, 32.46], [-5.23, 4.84, 32.46], [-9.63, 1.7, 53.85], [-8.16, 0.31, 53.85], [-9.63, 4.46, 53.85], [-8.16, 3.08, 53.85], [-8.16, 0.21, 51.71], [-9.63, 4.36, 51.71], [-8.16, 2.98, 51.71], [-9.63, 1.6, 51.71], [-9.63, 4.26, 49.57], [-8.16, 2.88, 49.57], [-9.63, 1.49, 49.57], [-8.16, 0.11, 49.57], [-8.16, 2.78, 47.43], [-9.63, 1.39, 47.43], [-8.16, 0.01, 47.43], [-9.63, 4.16, 47.43], [-9.63, 1.29, 45.29], [-8.16, 5.44, 45.29], [-9.63, 4.06, 45.29], [-8.16, 2.68, 45.29], [-8.16, 5.34, 43.15], [-9.63, 3.96, 43.15], [-8.16, 2.58, 43.15], [-9.63, 1.19, 43.15], [-9.63, 3.86, 41.01], [-8.16, 2.48, 41.01], [-9.63, 1.09, 41.01], [-8.16, 5.24, 41.01], [-8.16, 2.38, 38.88], [-9.63, 0.99, 38.88], [-8.16, 5.14, 38.88], [-9.63, 3.76, 38.88], [-9.63, 0.89, 36.74], [-8.16, 5.04, 36.74], [-9.63, 3.66, 36.74], [-8.16, 2.28, 36.74], [-8.16, 4.94, 34.6], [-9.63, 3.56, 34.6], [-8.16, 2.18, 34.6], [-9.63, 0.79, 34.6], [-6.69, 3.46, 32.46], [-8.16, 2.08, 32.46], [-6.69, 0.69, 32.46], [-8.16, 4.84, 32.46], [-0.83, 1.7, 53.85], [-11.09, 0.31, 53.85], [-0.83, 4.46, 53.85], [-11.09, 3.08, 53.85], [-11.09, 0.21, 51.71], [-0.83, 4.36, 51.71], [-11.09, 2.98, 51.71], [-0.83, 1.6, 51.71], [-0.83, 4.26, 49.57], [-11.09, 2.88, 49.57], [-0.83, 1.49, 49.57], [-11.09, 0.11, 49.57], [-11.09, 2.78, 47.43], [-0.83, 1.39, 47.43], [-11.09, 0.01, 47.43], [-0.83, 4.16, 47.43], [-0.83, 1.29, 45.29], [-11.09, 5.44, 45.29], [-0.83, 4.06, 45.29], [-11.09, 2.68, 45.29], [-11.09, 5.34, 43.15], [-0.83, 3.96, 43.15], [-11.09, 2.58, 43.15], [-0.83, 1.19, 43.15], [-0.83, 3.86, 41.01], [-11.09, 2.48, 41.01], [-0.83, 1.09, 41.01], [-11.09, 5.24, 41.01], [-11.09, 2.38, 38.88], [-0.83, 0.99, 38.88], [-11.09, 5.14, 38.88], [-0.83, 3.76, 38.88], [-0.83, 0.89, 36.74], [-11.09, 5.04, 36.74], [-0.83, 3.66, 36.74], [-11.09, 2.28, 36.74], [-11.09, 4.94, 34.6], [-0.83, 3.56, 34.6], [-11.09, 2.18, 34.6], [-0.83, 0.79, 34.6], [-9.63, 3.46, 32.46], [-11.09, 2.08, 32.46], [-9.63, 0.69, 32.46], [-11.09, 4.84, 32.46]], "relaxed_positions_A": [[-5.86, 2.75, 7.89], [-3.9, 1.4, 7.87], [-7.81, 0.0, 9.81], [-5.86, 4.15, 9.8], [-5.86, 2.77, 11.76], [-7.82, 1.38, 11.76], [-7.82, 0.0, 13.71], [-5.87, 4.15, 13.71], [-5.87, 2.77, 15.67], [-7.82, 1.38, 15.67], [-7.82, 5.53, 17.62], [-5.87, 4.15, 17.62], [-5.87, 2.77, 19.58], [-7.82, 1.38, 19.58], [-7.82, 0.0, 21.53], [-5.87, 4.15, 21.53], [-5.87, 2.77, 23.49], [-7.82, 1.38, 23.49], [-7.85, -0.01, 25.44], [-5.88, 4.15, 25.45], [-5.88, 2.78, 27.42], [-7.87, 1.48, 27.36], [-7.89, 5.33, 28.99], [-5.92, 4.1, 29.45], [-5.86, 3.64, 6.63], [-3.9, 0.52, 6.66], [-1.95, 2.75, 7.89], [-11.72, 1.4, 7.87], [-3.9, 0.0, 9.81], [-1.95, 4.15, 9.8], [-1.95, 2.77, 11.76], [-3.91, 1.38, 11.76], [-3.91, 0.0, 13.71], [-1.96, 4.15, 13.71], [-1.96, 2.77, 15.67], [-3.91, 1.38, 15.67], [-3.91, 5.53, 17.62], [-1.96, 4.15, 17.62], [-1.96, 2.77, 19.58], [-3.91, 1.38, 19.58], [-3.91, 0.0, 21.53], [-1.96, 4.15, 21.53], [-1.96, 2.77, 23.49], [-3.91, 1.38, 23.49], [-3.94, 5.53, 25.44], [-1.98, 4.14, 25.46], [-2.0, 2.71, 27.41], [-3.95, 1.34, 27.42], [-3.96, 0.03, 29.43], [-2.01, 4.17, 29.29], [-1.95, 3.64, 6.63], [-11.72, 0.52, 6.66], [-9.77, 2.75, 7.89], [-7.81, 1.4, 7.87], [-11.72, 0.0, 9.81], [-9.77, 4.15, 9.8], [-9.77, 2.77, 11.76], [-11.73, 1.38, 11.76], [0.0, 0.0, 13.71], [-9.78, 4.15, 13.71], [-9.78, 2.77, 15.67], [0.0, 1.38, 15.67], [0.0, 5.53, 17.62], [-9.78, 4.15, 17.62], [-9.78, 2.77, 19.58], [0.0, 1.38, 19.58], [0.0, 0.0, 21.53], [-9.78, 4.15, 21.53], [-9.78, 2.77, 23.49], [0.0, 1.38, 23.49], [-0.03, -0.0, 25.44], [-9.82, 4.15, 25.45], [-9.85, 2.79, 27.42], [-0.06, 1.36, 27.41], [-11.82, 0.06, 29.42], [-9.87, 4.12, 29.45], [-9.77, 3.64, 6.63], [-7.81, 0.52, 6.66], [-3.56, 1.7, 53.17], [-2.1, 0.32, 53.17], [-3.56, 4.47, 53.17], [-2.1, 3.08, 53.17], [-2.1, 0.22, 51.03], [-3.56, 4.37, 51.03], [-2.1, 2.98, 51.03], [-3.56, 1.6, 51.03], [-3.56, 4.27, 48.89], [-2.1, 2.88, 48.89], [-3.56, 1.5, 48.89], [-2.1, 0.12, 48.89], [-2.1, 2.78, 46.75], [-3.56, 1.4, 46.75], [-2.1, 0.02, 46.75], [-3.56, 4.17, 46.75], [-3.56, 1.3, 44.61], [-2.1, 5.45, 44.61], [-3.56, 4.07, 44.61], [-2.1, 2.68, 44.61], [-2.1, 5.35, 42.47], [-3.56, 3.97, 42.47], [-2.1, 2.58, 42.47], [-3.56, 1.2, 42.47], [-3.56, 3.87, 40.33], [-2.1, 2.48, 40.33], [-3.56, 1.1, 40.33], [-2.1, 5.25, 40.33], [-2.1, 2.38, 38.2], [-3.56, 1.0, 38.2], [-2.1, 5.15, 38.2], [-3.56, 3.77, 38.2], [-3.57, 0.9, 36.1], [-2.1, 5.04, 36.14], [-3.56, 3.66, 36.11], [-2.1, 2.28, 36.14], [-2.09, 4.96, 34.01], [-3.56, 3.54, 33.99], [-2.09, 2.15, 33.98], [-3.57, 0.78, 34.05], [-0.66, 3.45, 31.9], [-2.09, 2.05, 31.96], [-0.59, 0.7, 31.84], [-2.09, 4.85, 31.99], [-6.5, 1.7, 53.17], [-5.03, 0.32, 53.17], [-6.5, 4.47, 53.17], [-5.03, 3.08, 53.17], [-5.03, 0.22, 51.03], [-6.5, 4.37, 51.03], [-5.03, 2.98, 51.03], [-6.5, 1.6, 51.03], [-6.5, 4.27, 48.89], [-5.03, 2.88, 48.89], [-6.5, 1.5, 48.89], [-5.03, 0.12, 48.89], [-5.03, 2.78, 46.75], [-6.5, 1.4, 46.75], [-5.03, 0.02, 46.75], [-6.5, 4.17, 46.75], [-6.5, 1.3, 44.61], [-5.03, 5.45, 44.61], [-6.5, 4.07, 44.61], [-5.03, 2.68, 44.61], [-5.03, 5.35, 42.47], [-6.5, 3.97, 42.47], [-5.03, 2.58, 42.47], [-6.5, 1.2, 42.47], [-6.5, 3.87, 40.33], [-5.03, 2.48, 40.33], [-6.5, 1.1, 40.33], [-5.03, 5.25, 40.33], [-5.03, 2.38, 38.2], [-6.5, 1.0, 38.2], [-5.03, 5.15, 38.2], [-6.5, 3.77, 38.2], [-6.5, 0.9, 36.11], [-5.03, 5.04, 36.15], [-6.5, 3.67, 36.1], [-5.03, 2.27, 36.14], [-5.03, 4.93, 34.02], [-6.5, 3.54, 34.06], [-5.03, 2.17, 33.99], [-6.5, 0.79, 33.98], [-3.54, 3.45, 31.93], [-5.02, 2.07, 31.98], [-3.59, 0.69, 31.84], [-5.03, 4.83, 32.06], [-9.43, 1.7, 53.17], [-7.96, 0.32, 53.17], [-9.43, 4.47, 53.17], [-7.96, 3.08, 53.17], [-7.96, 0.22, 51.03], [-9.43, 4.37, 51.03], [-7.96, 2.98, 51.03], [-9.43, 1.6, 51.03], [-9.43, 4.27, 48.89], [-7.96, 2.88, 48.89], [-9.43, 1.5, 48.89], [-7.96, 0.12, 48.89], [-7.96, 2.78, 46.75], [-9.43, 1.4, 46.75], [-7.96, 0.02, 46.75], [-9.43, 4.17, 46.75], [-9.43, 1.3, 44.61], [-7.96, 5.45, 44.61], [-9.43, 4.07, 44.61], [-7.96, 2.68, 44.61], [-7.96, 5.35, 42.47], [-9.43, 3.97, 42.47], [-7.96, 2.58, 42.47], [-9.43, 1.2, 42.47], [-9.43, 3.87, 40.33], [-7.96, 2.48, 40.33], [-9.43, 1.1, 40.33], [-7.96, 5.25, 40.33], [-7.96, 2.38, 38.2], [-9.43, 1.0, 38.2], [-7.96, 5.15, 38.2], [-9.43, 3.77, 38.2], [-9.43, 0.9, 36.11], [-7.96, 5.04, 36.14], [-9.43, 3.67, 36.1], [-7.96, 2.27, 36.13], [-7.96, 4.91, 33.99], [-9.43, 3.54, 34.05], [-7.96, 2.19, 33.99], [-9.43, 0.79, 33.98], [-6.46, 3.46, 31.8], [-7.96, 2.07, 31.92], [-6.5, 0.69, 31.96], [-7.96, 4.82, 32.0], [-0.63, 1.7, 53.17], [-10.9, 0.32, 53.17], [-0.63, 4.47, 53.17], [-10.9, 3.08, 53.17], [-10.9, 0.22, 51.03], [-0.63, 4.37, 51.03], [-10.9, 2.98, 51.03], [-0.63, 1.6, 51.03], [-0.63, 4.27, 48.89], [-10.9, 2.88, 48.89], [-0.63, 1.5, 48.89], [-10.9, 0.12, 48.89], [-10.9, 2.78, 46.75], [-0.63, 1.4, 46.75], [-10.9, 0.02, 46.75], [-0.63, 4.17, 46.75], [-0.63, 1.3, 44.61], [-10.9, 5.45, 44.61], [-0.63, 4.07, 44.61], [-10.9, 2.68, 44.61], [-10.9, 5.35, 42.47], [-0.63, 3.97, 42.47], [-10.9, 2.58, 42.47], [-0.63, 1.2, 42.47], [-0.63, 3.87, 40.33], [-10.9, 2.48, 40.33], [-0.63, 1.1, 40.33], [-10.9, 5.25, 40.33], [-10.9, 2.38, 38.2], [-0.63, 1.0, 38.2], [-10.9, 5.15, 38.2], [-0.63, 3.77, 38.2], [-0.63, 0.9, 36.1], [-10.9, 5.04, 36.15], [-0.63, 3.66, 36.1], [-10.9, 2.27, 36.14], [-10.9, 4.93, 34.02], [-0.63, 3.54, 34.0], [-10.89, 2.18, 33.99], [-0.63, 0.78, 34.05], [-9.44, 3.46, 31.81], [-10.89, 2.07, 31.98], [-9.42, 0.69, 31.96], [-10.89, 4.82, 32.06]], "largest_force_eV_per_A": 0.049}, "notes_on_the_results": {"warnings": ["Alone, the slab of SiGe has states deep in its gap, as a face that isn't fully reconstructed does. Its bare levels, the dipole and the work may therefore be far from a real surface's, and so may the line-up where the crystals hardly bond.", "Alone, the slab of CrN has states deep in its gap, as a face that isn't fully reconstructed does. Its bare levels, the dipole and the work may therefore be far from a real surface's, and so may the line-up where the crystals hardly bond.", "The joined cell has next to no gap in r²SCAN, so the offsets depend on how the states there are filled."]}, "run_times": ["structure search with the learned potential PET-MAD and D3 (254 atoms): 432 s on 16 vCPUs (AMD EPYC).", "r²SCAN+rVV10 potentials and edges of a bulk crystal in our DFT code, 2 runs (2 to 4 atoms): 3 to 5 s each on 16 vCPUs (AMD EPYC).", "HSE06 band edges of a bulk crystal in our DFT code, 2 runs (2 to 4 atoms): 4 to 26 s each on 16 vCPUs (AMD EPYC, Intel Xeon).", "r²SCAN+rVV10 relaxation of a slab in our DFT code, 2 runs (254 atoms): 2,441 to 3,892 s each on 60 vCPUs (AMD EPYC).", "r²SCAN+rVV10 single point of a slab in our DFT code (254 atoms): 414 s on 60 vCPUs (AMD EPYC).", "r²SCAN+rVV10 relaxation of a slab in our DFT code, 2 runs (78 to 176 atoms): 88 to 420 s each on 16 vCPUs (AMD EPYC).", "r²SCAN+rVV10 single point of a slab in our DFT code, 2 runs (78 to 176 atoms): 39 to 42 s each on 16 vCPUs (AMD EPYC)."]}